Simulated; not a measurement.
{"formula": "Sr3Pd2O6", "space_group": "C2/c", "property": "infrared spectrum", "method": {"name": "r²SCAN, from the harmonic vibrations at Γ and the Born charges", "program": "dft", "known_error": "In our tests of r²SCAN on 200 measured infrared and Raman lines of 41 crystals, half of the frequencies were within 1.6% and nine in ten within 7%, soft ones worst, but no intensity was compared with a measurement."}, "notes": ["By symmetry, the optical modes are 14Ag + 16Bg, seen in Raman spectra alone; and 16Au + 17Bu, seen in infrared spectra alone.", "Only a few kinds of bond are examined in naming a mode's motion, so it may also stretch others.", "The lines are at their harmonic, transverse frequencies. Stability away from Γ wasn't calculated. Intensities are areas, averaged over directions and for a mole of the formula as it's written. A relative one has the largest as 100, and is null where symmetry forbids the line. Brackets give the direction of the field that is absorbed. Only the main shares of the kinetic energy are given.", "The remaining notes are on the crystal's structure and ground state.", "In our tests on compounds of Rh, Ir, Pd, Pt or Au with oxygen or a halogen, the gap in r²SCAN was typically 30 to 50% narrower than HSE06's, which may itself be too wide."], "values": {"infrared_active_lines": 33, "strongest_line_cm-1": 489, "its_intensity_km_per_mol": 1324, "total_intensity_km_per_mol": 6191, "highest_polar_longitudinal_frequency_cm-1": 617, "lines": [{"frequency_cm-1": 97, "symmetry": "Bg", "relative_intensity": null, "raman_active": true, "kinetic_energy": "Sr 42%, Pd 41%, O 17%"}, {"frequency_cm-1": 103, "symmetry": "Bu (⊥ b)", "relative_intensity": 0, "raman_active": false, "kinetic_energy": "Sr 92%"}, {"frequency_cm-1": 106, "symmetry": "Au (∥ b)", "relative_intensity": 0, "raman_active": false, "kinetic_energy": "Sr 89%"}, {"frequency_cm-1": 108, "symmetry": "Ag", "relative_intensity": null, "raman_active": true, "kinetic_energy": "Sr 68%, Pd 22%"}, {"frequency_cm-1": 111, "symmetry": "Bu (⊥ b)", "relative_intensity": 4, "raman_active": false, "kinetic_energy": "Sr 80%"}, {"frequency_cm-1": 117, "symmetry": "Bg", "relative_intensity": null, "raman_active": true, "kinetic_energy": "Sr 73%, Pd 18%"}, {"frequency_cm-1": 117, "symmetry": "Ag", "relative_intensity": null, "raman_active": true, "kinetic_energy": "Sr 64%, Pd 33%"}, {"frequency_cm-1": 122, "symmetry": "Bg", "relative_intensity": null, "raman_active": true, "kinetic_energy": "Sr 81%"}, {"frequency_cm-1": 123, "symmetry": "Ag", "relative_intensity": null, "raman_active": true, "kinetic_energy": "Sr 93%"}, {"frequency_cm-1": 130, "symmetry": "Bu (⊥ b)", "relative_intensity": 8, "raman_active": false, "kinetic_energy": "Sr 58%, Pd 32%"}, {"frequency_cm-1": 141, "symmetry": "Bg", "relative_intensity": null, "raman_active": true, "kinetic_energy": "Sr 88%"}, {"frequency_cm-1": 141, "symmetry": "Au (∥ b)", "relative_intensity": 9, "raman_active": false, "kinetic_energy": "Pd 55%, Sr 42%"}, {"frequency_cm-1": 144, "symmetry": "Bu (⊥ b)", "relative_intensity": 8, "raman_active": false, "kinetic_energy": "Pd 43%, Sr 34%, O 24%"}, {"frequency_cm-1": 145, "symmetry": "Ag", "relative_intensity": null, "raman_active": true, "kinetic_energy": "Sr 73%, Pd 20%"}, {"frequency_cm-1": 149, "symmetry": "Au (∥ b)", "relative_intensity": 0, "raman_active": false, "kinetic_energy": "Sr 57%, Pd 31%"}, {"frequency_cm-1": 153, "symmetry": "Bu (⊥ b)", "relative_intensity": 12, "raman_active": false, "kinetic_energy": "Sr 47%, Pd 41%"}, {"frequency_cm-1": 158, "symmetry": "Au (∥ b)", "relative_intensity": 13, "raman_active": false, "kinetic_energy": "Sr 57%, Pd 28%"}, {"frequency_cm-1": 170, "symmetry": "Bg", "relative_intensity": null, "raman_active": true, "kinetic_energy": "Sr 91%"}, {"frequency_cm-1": 176, "symmetry": "Bg", "relative_intensity": null, "raman_active": true, "kinetic_energy": "Sr 66%, O 30%"}, {"frequency_cm-1": 176, "symmetry": "Au (∥ b)", "relative_intensity": 3, "raman_active": false, "kinetic_energy": "Sr 51%, Pd 38%"}, {"frequency_cm-1": 183, "symmetry": "Bg", "relative_intensity": null, "raman_active": true, "kinetic_energy": "Pd 61%, O 28%"}, {"frequency_cm-1": 184, "symmetry": "Ag", "relative_intensity": null, "raman_active": true, "kinetic_energy": "Sr 86%"}, {"frequency_cm-1": 188, "symmetry": "Bu (⊥ b)", "relative_intensity": 2, "raman_active": false, "kinetic_energy": "Sr 71%, Pd 18%"}, {"frequency_cm-1": 198, "symmetry": "Au (∥ b)", "relative_intensity": 6, "raman_active": false, "kinetic_energy": "Pd 44%, Sr 34%, O 22%"}, {"frequency_cm-1": 199, "symmetry": "Bg", "relative_intensity": null, "raman_active": true, "kinetic_energy": "O 62%, Sr 33%"}, {"frequency_cm-1": 212, "symmetry": "Bu (⊥ b)", "relative_intensity": 16, "raman_active": false, "kinetic_energy": "Pd 61%, O 22%, Sr 17%"}, {"frequency_cm-1": 232, "symmetry": "Au (∥ b)", "relative_intensity": 5, "raman_active": false, "kinetic_energy": "Pd 62%, Sr 19%, O 19%"}, {"frequency_cm-1": 234, "symmetry": "Ag", "relative_intensity": null, "raman_active": true, "kinetic_energy": "O 92%"}, {"frequency_cm-1": 252, "symmetry": "Bg", "relative_intensity": null, "raman_active": true, "kinetic_energy": "O 80%"}, {"frequency_cm-1": 270, "symmetry": "Ag", "relative_intensity": null, "raman_active": true, "kinetic_energy": "O 87%"}, {"frequency_cm-1": 276, "symmetry": "Bu (⊥ b)", "relative_intensity": 0, "raman_active": false, "kinetic_energy": "O 90%"}, {"frequency_cm-1": 292, "symmetry": "Bu (⊥ b)", "relative_intensity": 8, "raman_active": false, "kinetic_energy": "Pd 68%, O 29%"}, {"frequency_cm-1": 314, "symmetry": "Au (∥ b)", "relative_intensity": 0, "raman_active": false, "kinetic_energy": "O 98%"}, {"frequency_cm-1": 328, "symmetry": "Bg", "relative_intensity": null, "raman_active": true, "kinetic_energy": "O 96%"}, {"frequency_cm-1": 330, "symmetry": "Bu (⊥ b)", "relative_intensity": 1, "raman_active": false, "kinetic_energy": "O 83%, Pd 15%"}, {"frequency_cm-1": 336, "symmetry": "Ag", "relative_intensity": null, "raman_active": true, "kinetic_energy": "O 98%"}, {"frequency_cm-1": 342, "symmetry": "Au (∥ b)", "relative_intensity": 2, "raman_active": false, "kinetic_energy": "O 90%"}, {"frequency_cm-1": 345, "symmetry": "Bu (⊥ b)", "relative_intensity": 15, "raman_active": false, "kinetic_energy": "O 86%"}, {"frequency_cm-1": 364, "symmetry": "Bg", "relative_intensity": null, "raman_active": true, "kinetic_energy": "O 98%"}, {"frequency_cm-1": 370, "symmetry": "Au (∥ b)", "relative_intensity": 1, "raman_active": false, "kinetic_energy": "O 86%"}, {"frequency_cm-1": 377, "symmetry": "Ag", "relative_intensity": null, "raman_active": true, "kinetic_energy": "O 97%"}, {"frequency_cm-1": 381, "symmetry": "Bu (⊥ b)", "relative_intensity": 11, "raman_active": false, "kinetic_energy": "O 83%, Pd 16%"}, {"frequency_cm-1": 395, "symmetry": "Au (∥ b)", "relative_intensity": 8, "raman_active": false, "kinetic_energy": "O 93%"}, {"frequency_cm-1": 435, "symmetry": "Ag", "relative_intensity": null, "raman_active": true, "kinetic_energy": "O 100%", "motion": "stretches Pd–O"}, {"frequency_cm-1": 437, "symmetry": "Bg", "relative_intensity": null, "raman_active": true, "kinetic_energy": "O 77%, Pd 22%", "motion": "stretches Pd–O"}, {"frequency_cm-1": 462, "symmetry": "Bu (⊥ b)", "relative_intensity": 32, "raman_active": false, "kinetic_energy": "O 83%, Pd 17%", "motion": "stretches Pd–O"}, {"frequency_cm-1": 465, "symmetry": "Bu (⊥ b)", "relative_intensity": 24, "raman_active": false, "kinetic_energy": "O 86%", "motion": "stretches Pd–O"}, {"frequency_cm-1": 470, "symmetry": "Au (∥ b)", "relative_intensity": 29, "raman_active": false, "kinetic_energy": "O 87%", "motion": "stretches Pd–O"}, {"frequency_cm-1": 470, "symmetry": "Bg", "relative_intensity": null, "raman_active": true, "kinetic_energy": "O 81%, Pd 19%", "motion": "stretches Pd–O"}, {"frequency_cm-1": 487, "symmetry": "Au (∥ b)", "relative_intensity": 15, "raman_active": false, "kinetic_energy": "O 84%, Pd 16%", "motion": "stretches Pd–O"}, {"frequency_cm-1": 489, "symmetry": "Bu (⊥ b)", "relative_intensity": 100, "raman_active": false, "kinetic_energy": "O 74%, Pd 25%", "motion": "stretches Pd–O"}, {"frequency_cm-1": 507, "symmetry": "Ag", "relative_intensity": null, "raman_active": true, "kinetic_energy": "O 100%", "motion": "stretches Pd–O"}, {"frequency_cm-1": 520, "symmetry": "Ag", "relative_intensity": null, "raman_active": true, "kinetic_energy": "O 100%", "motion": "stretches Pd–O"}, {"frequency_cm-1": 520, "symmetry": "Au (∥ b)", "relative_intensity": 19, "raman_active": false, "kinetic_energy": "O 88%", "motion": "stretches Pd–O"}, {"frequency_cm-1": 526, "symmetry": "Bg", "relative_intensity": null, "raman_active": true, "kinetic_energy": "O 100%", "motion": "stretches Pd–O"}, {"frequency_cm-1": 531, "symmetry": "Bu (⊥ b)", "relative_intensity": 58, "raman_active": false, "kinetic_energy": "O 83%, Pd 17%", "motion": "stretches Pd–O"}, {"frequency_cm-1": 534, "symmetry": "Au (∥ b)", "relative_intensity": 7, "raman_active": false, "kinetic_energy": "O 94%", "motion": "stretches Pd–O"}, {"frequency_cm-1": 536, "symmetry": "Bu (⊥ b)", "relative_intensity": 33, "raman_active": false, "kinetic_energy": "O 81%, Pd 18%", "motion": "stretches Pd–O"}, {"frequency_cm-1": 537, "symmetry": "Ag", "relative_intensity": null, "raman_active": true, "kinetic_energy": "O 100%", "motion": "stretches Pd–O"}, {"frequency_cm-1": 551, "symmetry": "Bg", "relative_intensity": null, "raman_active": true, "kinetic_energy": "O 99%", "motion": "stretches Pd–O"}, {"frequency_cm-1": 559, "symmetry": "Au (∥ b)", "relative_intensity": 15, "raman_active": false, "kinetic_energy": "O 81%, Pd 19%", "motion": "stretches Pd–O"}, {"frequency_cm-1": 579, "symmetry": "Bg", "relative_intensity": null, "raman_active": true, "kinetic_energy": "O 98%", "motion": "stretches Pd–O"}, {"frequency_cm-1": 579, "symmetry": "Ag", "relative_intensity": null, "raman_active": true, "kinetic_energy": "O 100%", "motion": "stretches Pd–O"}]}, "structure": {"cell": {"a": 9.382, "b": 9.823, "c": 6.738, "beta": 90.57}, "sites": [["Sr", "4e", 0, 0.0964, 0.25], ["Sr", "8f", 0.1849, 0.4254, 0.3735], ["Pd", "4c", 0.25, 0.25, 0], ["Pd", "4e", 0, 0.6836, 0.25], ["O", "8f", 0.0555, 0.331, 0.0436], ["O", "8f", 0.1532, 0.07, 0.933], ["O", "8f", 0.2168, 0.3158, 0.7187]], "relaxed_in": "r²SCAN", "starting_structure": "a guess, made by putting other elements into another crystal's structure, and relaxing or resizing it with learned potentials"}, "ground_state": {"method": "r²SCAN", "program": "dft", "energy_above_hull_meV_per_atom": 0, "magnetic_order": "none"}, "notes_on_the_results": {"notes": ["The Born charges, as means over directions and each element's atoms, are 2.70 for Sr, 2.02 for Pd and −2.02 for O. A line's dipole needn't follow from the mean Born charges, since their principal values run from 2.15 to 3.23 for Sr, from −0.33 to 3.99 for Pd and from −3.06 to −0.96 for O."]}, "run_times": {"this_property": ["r²SCAN DFPT Γ-point phonons, permittivity and Born charges with their ground state (22 atoms, 48 k-points, further k-points of its own for the field's response): 2.4 min on 16 vCPUs (Intel Xeon)."]}}